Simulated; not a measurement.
{"series": "Paramagnetic Ru on a site of a group-IV crystal, at the charge -1, with S = 1/2", "what_changes": "the host or the site, and with them perhaps the atom that holds the spin", "about": "These values are gathered from the members' own records, and the series may have further members that aren't given here. A pair of members is compared in the methods that have both. The methods disagree on it if two put it in opposite orders, each by more than any stated margin, and it's otherwise too close to tell if one is within that margin. Signs are counted likewise. A percentage is null where the mean size is within the margin. Agreement between methods doesn't show that they're right.", "quantities": [{"quantity": "the isotropic hyperfine coupling of ¹⁰¹Ru, in MHz", "methods_and_checks": ["These are calculated by DFT in VASP, in HSE06, a dielectric-dependent PBE0, r²SCAN and PBEsol, all at HSE06's static structure, with no spin–orbit coupling. Even in the hybrids, a small isotropic part can be off by tens of per cent or more for that reason, as each record's tests on radicals show. Each cell has one k-point. For the same spin density a coupling goes as 1/S. Against measured couplings, HSE06's median error in size was 7% for nuclei other than transition-metal guests' own, which passed our check, and 39% for those, which missed it: d³ and d⁵ ions were too small, and the d⁷ and d⁸ ions of Co, Ni and Cu too large."], "members": [{"member": "Ru_C(-1) in diamond", "HSE06": -9.24, "DD-PBE0": -9.08, "r²SCAN": -0.63, "PBEsol": -11.2}, {"member": "Ru_Ge(-1) in germanium", "note": "its one k-point may be rough", "HSE06": 14.7, "DD-PBE0": 7.58, "r²SCAN": 16.1, "PBEsol": 3.26}, {"member": "Ru_Si(-1) in 4H-SiC", "note": "on the hexagonal site of Si. In PBEsol this coupling differs between the one k-point and a mesh by 13% of the larger.", "HSE06": 25.0, "DD-PBE0": 21.4, "r²SCAN": 31.3, "PBEsol": 8.34}], "agreement": {"margin": 1.0, "all methods": {"on_each_member's_sign": {"agree": 2, "disagree": 0, "too_close_to_tell": 1}, "on_each_pair's_order": {"agree": 3, "disagree": 0}}, "DD-PBE0 against HSE06": {"on_each_member's_sign": {"agree": 3, "disagree": 0}, "on_each_pair's_order": {"agree": 3, "disagree": 0}, "mean_difference": -3.52, "mean_absolute_difference_as_percent_of_the_mean_size": 22.2, "mean_absolute_difference_in_changes_between_members_as_percent_of_their_mean_size": 21.3}, "r²SCAN against HSE06": {"on_each_member's_sign": {"agree": 2, "disagree": 0, "too_close_to_tell": 1}, "on_each_pair's_order": {"agree": 3, "disagree": 0}, "mean_difference": 5.44, "mean_absolute_difference_as_percent_of_the_mean_size": 33.3, "mean_absolute_difference_in_changes_between_members_as_percent_of_their_mean_size": 21.1}, "PBEsol against HSE06": {"on_each_member's_sign": {"agree": 3, "disagree": 0}, "on_each_pair's_order": {"agree": 3, "disagree": 0}, "mean_difference": -10.0, "mean_absolute_difference_as_percent_of_the_mean_size": 61.4, "mean_absolute_difference_in_changes_between_members_as_percent_of_their_mean_size": 42.9}}}, {"quantity": "the net spin in the space that is nearer to the guest than to any other atom, in electrons", "methods_and_checks": ["These are calculated by DFT in VASP, in HSE06, a dielectric-dependent PBE0, r²SCAN and PBEsol, all at HSE06's static structure, with no spin–orbit coupling. Even in the hybrids, a small isotropic part can be off by tens of per cent or more for that reason, as each record's tests on radicals show. Each cell has one k-point. For the same spin density a coupling goes as 1/S. Against measured couplings, HSE06's median error in size was 7% for nuclei other than transition-metal guests' own, which passed our check, and 39% for those, which missed it: d³ and d⁵ ions were too small, and the d⁷ and d⁸ ions of Co, Ni and Cu too large."], "members": [{"member": "Ru_C(-1) in diamond", "HSE06": 0.318, "DD-PBE0": 0.301, "r²SCAN": 0.264, "PBEsol": 0.236}, {"member": "Ru_Ge(-1) in germanium", "note": "its one k-point may be rough", "HSE06": 0.427, "DD-PBE0": 0.293, "r²SCAN": 0.35, "PBEsol": 0.191}, {"member": "Ru_Si(-1) in 4H-SiC", "note": "on the hexagonal site of Si", "HSE06": 0.463, "DD-PBE0": 0.424, "r²SCAN": 0.421, "PBEsol": 0.343}], "agreement": {"margin": 0.02, "all methods": {"on_each_member's_sign": {"agree": 3, "disagree": 0}, "on_each_pair's_order": {"agree": 2, "disagree": 1}}, "DD-PBE0 against HSE06": {"on_each_member's_sign": {"agree": 3, "disagree": 0}, "on_each_pair's_order": {"agree": 2, "disagree": 0, "too_close_to_tell": 1}, "mean_difference": -0.0633, "mean_absolute_difference_as_percent_of_the_mean_size": 15.7, "mean_absolute_difference_in_changes_between_members_as_percent_of_their_mean_size": 80.7}, "r²SCAN against HSE06": {"on_each_member's_sign": {"agree": 3, "disagree": 0}, "on_each_pair's_order": {"agree": 3, "disagree": 0}, "mean_difference": -0.0577, "mean_absolute_difference_as_percent_of_the_mean_size": 14.3, "mean_absolute_difference_in_changes_between_members_as_percent_of_their_mean_size": 24.1}, "PBEsol against HSE06": {"on_each_member's_sign": {"agree": 3, "disagree": 0}, "on_each_pair's_order": {"agree": 2, "disagree": 1}, "mean_difference": -0.146, "mean_absolute_difference_as_percent_of_the_mean_size": 36.3, "mean_absolute_difference_in_changes_between_members_as_percent_of_their_mean_size": 106.2}}}]}